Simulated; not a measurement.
{"formula": "La6RhGe2S14", "space_group": "P1", "property": "magnetic ground state among collinear orders", "method": {"name": "r²SCAN", "program": "dft", "known_error": "On insulators without a U in our tests, it told rightly whether a magnet has a net moment or is an antiferromagnet in 124 of 135, missed measured ordered moments by 0.4 μB on average, and gave an order to 9 of 22 that really have none. Its competing phases and elements may have used any of our builds. Put on one zero, their energies agreed within 0.13 meV per atom in nine of ten, but about one magnetic run in fifty ended in another state."}, "notes": ["The moments are spins alone, and a site's is that within a sphere whose radius is about 0.4 of its atom's shortest bond.", "A label such as S1 counts that element's sites, in the structure's order."], "caution": "Some of these results are doubtful; see the notes after them.", "structure": {"cell": {"a": 5.864, "b": 10.227, "c": 10.358, "alpha": 119.18, "beta": 90.44, "gamma": 90}, "sites": [["La", "1a", 0, 0, 0], ["La", "1a", 0.0005, 0.5823, 0.4877], ["La", "1a", 0.4948, 0.4638, 0.7231], ["La", "1a", 0.4973, 0.3524, 0.1325], ["La", "1a", 0.4992, 0.8772, 0.2357], ["La", "1a", 0.9972, 0.1073, 0.5872], ["Rh", "1a", 0.2654, 0.2303, 0.361], ["Ge", "1a", 0.413, 0.8996, 0.6937], ["Ge", "1a", 0.918, 0.5608, 0.0293], ["S", "1a", 0.0169, 0.3973, 0.621], ["S", "1a", 0.0376, 0.3129, 0.213], ["S", "1a", 0.0383, 0.9987, 0.2749], ["S", "1a", 0.2651, 0.8169, 0.469], ["S", "1a", 0.2657, 0.7519, 0.7735], ["S", "1a", 0.2665, 0.126, 0.8346], ["S", "1a", 0.2896, 0.5652, 0.0322], ["S", "1a", 0.4847, 0.4632, 0.4435], ["S", "1a", 0.4872, 0.1518, 0.5143], ["S", "1a", 0.5079, 0.0624, 0.1033], ["S", "1a", 0.7688, 0.7123, 0.9543], ["S", "1a", 0.7701, 0.3339, 0.8863], ["S", "1a", 0.7725, 0.6408, 0.2538], ["S", "1a", 0.7848, 0.8958, 0.6902]], "relaxed_in": "r²SCAN", "starting_structure": "a guess, made by putting other elements into another crystal's structure, and relaxing or resizing it with learned potentials"}, "values": {"magnetic_order": "ferromagnetic", "kind_of_order_is_decided_in_this_method": false, "net_moment_μB_per_formula_unit": 1.0, "magnetisation_T": 0.021, "site_moments_μB": {"Rh": 0.65, "S1": 0.09, "S10": 0.09}, "list_of_orders_from_another_structure_or_filling": [{"order": "spins opposed in all of the Rh–Rh pairs at 5.86 Å, all at 10.23 Å and all at 10.36 Å", "energy_meV_per_magnetic_atom": -0.9}, {"order": "spins opposed in all of the Rh–Rh pairs at 5.86 Å, none at 10.23 Å and none at 10.36 Å", "energy_meV_per_magnetic_atom": -0.9}, {"order": "spins opposed in all of the Rh–Rh pairs at 5.86 Å, all at 10.23 Å and none at 10.36 Å", "energy_meV_per_magnetic_atom": -0.7}, {"order": "spins opposed in none of the Rh–Rh pairs at 5.86 Å, all at 10.23 Å and none at 10.36 Å", "energy_meV_per_magnetic_atom": -0.2}, {"order": "parallel spins", "energy_meV_per_magnetic_atom": 0}]}, "ground_state": {"method": "r²SCAN", "program": "dft", "energy_above_hull_meV_per_atom": 1}, "notes_on_the_results": {"notes": ["By their coarse meshes of k-points, the list's energies can be several meV off.", "The runs in the list of orders had another structure, spin state or filling of the orbitals than the ground state, so their energies don't measure the coupling of its spins.", "The lowest orders that were compared lie within 1 meV per magnetic atom of each other, so in this method the crystal would order only below about 10 K, if at all, unless other pairs of spins couple more strongly.", "The crystal's relaxation began in space group P3 with 23 atoms in the primitive cell, and didn't keep that symmetry.", "The magnetic order is undecided, since the lowest states are too close to rank with confidence. One of them has opposed spins and no net moment, and the values are for another.", "No state is clearly lower than this one, of those found from 14 collinear starts. The list's distances and energies, per Rh, are from rougher runs with fewer k-points, on one structure close to the final one. With the two compared states relaxed and with the full k-points, the best other state lies 0.9 meV per Rh lower. That is so slight that parallel spins are shown by convention. In the rougher runs, an opposed order at −0.9 meV per Rh has a gap in r²SCAN that is 0.13 eV wider than parallel spins'. The list leaves out further states, from −0.1 up.", "The starting structure's symmetry leaves electrons in a partly filled degenerate level, so strains that split it were tried too, and led to this state.", "Parallel spins gain 189 meV per Rh on leaving the crystal's symmetry, under which the electrons share a degenerate level's orbitals equally. That comes from filling some of those orbitals rather than others, together with the distortion, and mostly from the filling if the atoms hardly move.", "Without a U, the gap in r²SCAN of a compound with moments on an open d shell can be several times too narrow.", "The ground state leaves out spin–orbit coupling, which is strong on Rh, and can change or remove the moments, and with them the order and any gap."]}}